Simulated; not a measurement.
{"formula": "Ba4Al3Sn", "space_group": "Pmm2", "property": "plasma frequency and Fermi velocity", "method": {"name": "r²SCAN", "program": "The DFT code and BoltzTraP2 26.3.1", "known_error": "In our tests on 28 metals, its plasma frequencies missed the measured ones by 13% in the median and were mostly too high, most of all in the magnets Fe and FeSn, at 1.7 and 2.6 times the measured."}, "notes": ["BoltzTraP2 interpolated the bands from 315 irreducible k-points. The sums over the Fermi surface are at 300 K, without spin–orbit coupling. The plasma frequency is Drude's, unscreened. All electrons are taken to have one mean free path λ, which isn't calculated. Correlations that make electrons heavier are left out.", "These are the figures of the magnetic order that is given, and can change much with that order."], "caution": "The crystal's structure or ground state is in some doubt; see the notes after the results.", "values": {"plasma_frequency_eV": 1.71, "rms_fermi_velocity_1e5_m_per_s": 2.86, "resistivity_times_mean_free_path_1e-16_ohm_m2": 52.8, "lowest_plasma_frequency_eV": 0.79, "highest_plasma_frequency_eV": 2.13, "resistivity_times_mean_free_path_along_best_axis_1e-16_ohm_m2": 36.1, "resistivity_times_mean_free_path_along_worst_axis_1e-16_ohm_m2": 159, "spin_polarisation_of_current_percent": 14}, "structure": {"cell": {"a": 4.638, "b": 5.233, "c": 12.805}, "sites": [["Ba", "1a", 0, 0, 0], ["Ba", "1b", 0, 0.5, 0.5035], ["Ba", "1c", 0.5, 0, 0.2822], ["Ba", "1d", 0.5, 0.5, 0.7835], ["Al", "1a", 0, 0, 0.6956], ["Al", "1b", 0, 0.5, 0.2052], ["Al", "1c", 0.5, 0, 0.5923], ["Sn", "1d", 0.5, 0.5, 0.0765]], "relaxed_in": "r²SCAN", "starting_structure": "a guess, made by putting other elements into a known structure and scaling its cell"}, "ground_state": {"method": "r²SCAN", "program": "dft", "energy_above_hull_meV_per_atom": 105, "magnetic_order": "ferromagnetic", "kind_of_order_is_decided_in_this_method": false}, "notes_on_the_results": {"notes": ["The plasma frequency is 2.13 eV along a, 1.89 along b and 0.79 along c, with a root mean square of 1.71.", "The resistivity times λ is 36.1 × 10⁻¹⁶ Ω m² along a, 43.6 along b and 159 along c, with a harmonic mean of 52.8.", "The mean plasma frequency is 1.29 eV for the majority spin and 1.12 eV for the minority spin, which add in squares. In these sums the two spins have 0.30 and 0.23 states per eV and atom, with root-mean-square velocities of 2.89 and 2.82 × 10⁵ m/s. With one relaxation time, the current's spin polarisation is 14%, in favour of the majority spin.", "The remaining notes are on the crystal's structure and ground state.", "The magnetic order is undecided, since the lowest states are too close to rank with confidence. DFT often gives a metal weak moments that the real one lacks, so this one's may not be real."]}, "run_times": {"this_property": ["r²SCAN single point with band energies, 5 runs (8 atoms, 288 k-points, spin-polarised): from 28 s (bands at 138 k-points) to 39 s (bands at 315 k-points) on 16 vCPUs (AMD EPYC), summing to 2.7 min.", "BoltzTraP2, band interpolation and Boltzmann transport, 3 runs (8 atoms): from 3 s (11 bands, 138 irreducible k-points) to 4 s (11 bands, 315 irreducible k-points) on 4 vCPUs (AMD EPYC), summing to 11 s.", "Together these used 44 vCPU-minutes."]}}